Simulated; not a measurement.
{"material": "amorphous Si₉₄Sr₆ oxide", "family": "silicate, aluminate and oxynitride glasses", "design": {"Al": 0, "Mg": 0, "Sr": 6, "La": 0, "Y": 0, "Sc": 0, "Ta": 0, "Ti": 0, "nitrogen": 0}, "nominal_atomic_percent": {"Si": 31.97, "Sr": 2.04, "O": 65.99}, "method": "One small cell of this glass, which a learned potential quenched from the melt. r²SCAN in the DFT code relaxed the atoms without spin, in a cell whose volume the potential had set, and HSE06 was run on the result. A gap lies between a cell's highest filled and lowest empty levels at Γ, so tail and defect states count. The formation energy is from the elements' crystals and O₂ and N₂ molecules, with no correction. The quench is many orders of magnitude faster than any real melt's, and the glass has no hydrogen or pores, so a deposited film may be denser or lighter. This composition may crystallise or unmix when it is really melted.", "check_against_measurements": "None of these values has been checked against measurements.", "atoms_in_the_cell": {"O": 52, "Si": 25, "Sr": 2}, "shows_crystalline_order": false, "formation_energy_ev_per_atom": -2.934, "r2scan_gap_ev": 4.616, "hse06_gap_ev": 5.653, "relaxation": {"converged": true, "steps": 10, "energy_change_ev": -0.106, "largest_force_left_ev_per_angstrom": 0.019}, "structure_from_the_learned_potential": {"cubic_cell_side_angstrom": 10.618, "positions_angstrom": {"O": [[7.306, 8.508, 9.179], [3.182, 7.425, 6.873], [5.505, 2.21, 9.405], [5.011, 4.539, 10.562], [5.369, 9.308, 0.358], [9.206, 1.01, 9.396], [0.721, 7.346, 2.295], [7.933, 8.216, 5.468], [3.055, 3.076, 9.495], [7.481, 5.162, 5.322], [1.519, 9.529, 3.35], [5.125, 9.022, 7.44], [10.184, 5.906, 0.182], [8.409, 0.94, 2.254], [0.028, 7.919, 4.84], [5.901, 9.819, 5.071], [4.216, 2.265, 1.171], [6.508, 5.402, 2.825], [0.197, 4.945, 2.581], [1.931, 0.983, 1.605], [7.598, 2.492, 7.776], [9.093, 9.455, 3.465], [5.511, 3.578, 4.484], [1.227, 1.123, 5.373], [2.689, 5.564, 10.083], [2.602, 7.265, 4.314], [0.839, 4.65, 8.711], [3.336, 2.648, 5.777], [4.838, 6.609, 8.799], [8.058, 9.374, 0.895], [9.196, 3.769, 9.236], [5.656, 0.977, 7.051], [10.087, 1.998, 7.173], [3.752, 5.209, 5.612], [1.087, 3.595, 0.461], [10.353, 2.485, 2.462], [3.328, 8.646, 9.323], [9.331, 1.632, 4.684], [3.512, 10.592, 5.974], [6.667, 8.029, 3.157], [2.637, 9.251, 1.047], [4.16, 7.094, 0.715], [10.529, 9.97, 1.28], [9.373, 6.371, 8.376], [9.778, 10.114, 6.042], [2.282, 3.312, 2.713], [5.252, 7.301, 5.244], [5.31, 3.637, 7.163], [6.805, 7.081, 0.744], [7.869, 3.292, 3.318], [3.455, 1.185, 3.661], [8.816, 6.673, 2.343]], "Si": [[1.24, 7.958, 3.728], [9.365, 8.926, 4.967], [3.679, 6.805, 5.443], [6.02, 2.319, 7.862], [4.102, 7.943, 8.096], [8.964, 2.142, 3.2], [0.82, 3.576, 2.046], [4.495, 3.772, 5.732], [9.018, 10.101, 1.982], [3.059, 1.937, 2.282], [1.9, 4.184, 9.811], [10.288, 1.084, 5.854], [9.07, 2.294, 8.477], [7.191, 6.74, 2.279], [6.43, 8.328, 4.71], [4.247, 5.928, 10.215], [10.259, 6.227, 1.781], [6.84, 8.587, 0.077], [3.88, 8.636, 0.258], [6.906, 4.381, 4.073], [1.484, 10.076, 1.814], [9.992, 5.21, 9.261], [5.047, 10.273, 6.393], [2.838, 1.231, 5.182], [4.461, 2.996, 10.348]], "Sr": [[9.526, 9.341, 9.249], [7.263, 6.344, 7.37]]}}, "structure_relaxed_by_dft": {"cubic_cell_side_angstrom": 10.618, "positions_angstrom": {"O": [[7.301, 8.473, 9.174], [3.163, 7.424, 6.882], [5.522, 2.229, 9.405], [5.03, 4.56, 10.541], [5.372, 9.32, 0.313], [9.127, 0.986, 9.357], [0.71, 7.347, 2.301], [7.948, 8.222, 5.465], [3.064, 3.09, 9.523], [7.418, 5.183, 5.308], [1.537, 9.514, 3.357], [5.089, 9.04, 7.457], [10.191, 5.893, 0.188], [8.397, 0.948, 2.243], [0.03, 7.912, 4.848], [5.916, 9.818, 5.097], [4.238, 2.3, 1.184], [6.49, 5.393, 2.804], [0.192, 4.934, 2.586], [1.969, 0.986, 1.617], [7.599, 2.552, 7.751], [9.115, 9.453, 3.445], [5.494, 3.563, 4.456], [1.229, 1.127, 5.345], [2.672, 5.553, 10.174], [2.593, 7.256, 4.324], [0.864, 4.657, 8.721], [3.328, 2.659, 5.784], [4.805, 6.622, 8.814], [8.083, 9.366, 0.878], [9.219, 3.76, 9.221], [5.666, 0.974, 7.069], [10.092, 1.981, 7.173], [3.781, 5.218, 5.619], [1.048, 3.57, 0.461], [10.365, 2.46, 2.498], [3.302, 8.649, 9.324], [9.305, 1.608, 4.685], [3.519, 10.61, 5.962], [6.671, 8.013, 3.177], [2.643, 9.253, 1.047], [4.165, 7.116, 0.727], [10.55, 10.007, 1.296], [9.393, 6.362, 8.383], [9.801, 10.107, 6.032], [2.281, 3.313, 2.71], [5.24, 7.324, 5.257], [5.315, 3.63, 7.138], [6.809, 7.101, 0.754], [7.888, 3.316, 3.331], [3.477, 1.209, 3.663], [8.81, 6.64, 2.357]], "Si": [[1.232, 7.946, 3.733], [9.37, 8.928, 4.947], [3.677, 6.81, 5.457], [6.029, 2.334, 7.857], [4.084, 7.948, 8.101], [8.951, 2.138, 3.204], [0.812, 3.56, 2.056], [4.5, 3.77, 5.714], [9.024, 10.112, 1.961], [3.081, 1.962, 2.286], [1.895, 4.176, 9.843], [10.288, 1.095, 5.843], [9.057, 2.283, 8.469], [7.19, 6.735, 2.281], [6.438, 8.325, 4.73], [4.23, 5.938, 10.243], [10.256, 6.211, 1.781], [6.85, 8.592, 0.065], [3.886, 8.646, 0.249], [6.883, 4.389, 4.062], [1.494, 10.084, 1.828], [10.014, 5.203, 9.258], [5.046, 10.28, 6.401], [2.839, 1.248, 5.174], [4.479, 3.015, 10.348]], "Sr": [[9.481, 9.327, 9.073], [7.279, 6.179, 7.428]]}}, "run_times": ["a learned potential's quench at 7 K/ps in LAMMPS, 4 melts to a run, 4 runs (400 atoms): 4,424 to 4,548 s each on 4 vCPUs (AMD EPYC).", "a learned potential's quench of 6 small cells in LAMMPS (79 atoms): 205 s on 4 vCPUs (AMD EPYC).", "r²SCAN relaxation, 6 runs (79 to 80 atoms): 18 to 76 s each on 16 vCPUs (AMD EPYC, Intel Xeon).", "r²SCAN single point, 6 runs (79 to 80 atoms): 7 to 29 s each on 16 vCPUs (AMD EPYC, Intel Xeon).", "HSE06 single point, 6 runs (79 to 80 atoms): 13 to 25 s each on 16 vCPUs (AMD EPYC, Intel Xeon)."]}